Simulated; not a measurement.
{"series": "Single impacts of an atom at 25 eV on a rearranged form of amorphous Al₂O₃ with F, along the normal, aimed at a point 0.1 Å from the highest Al atom", "what_changes": "the projectile", "about": "These values are gathered from the members' own records, and the series may have further members that aren't given here. A pair of members is compared in the methods that have both. The methods disagree on it if two put it in opposite orders, each by more than any stated margin, and it's otherwise too close to tell if one is within that margin. Signs are counted likewise. A percentage is null where the mean size is within the margin. Agreement between methods doesn't show that they're right.", "quantities": [{"quantity": "the share of its energy that the projectile takes away, in %", "methods_and_checks": ["Each value is from one trajectory of a neutral atom into a slab at rest, by Born–Oppenheimer dynamics in VASP in the functional that is named. It hasn't been checked against measurements. The periodic cells are small, which can change what leaves and the damage. Such cells were tested against much larger ones with Ar, on a learned potential. Where either cell lost an atom off its top, both lost as many in about 70%. The counts of broken bonds differed by 28% of their mean. Bonds are judged by distance."], "members": [{"member": "H", "note": "In r²SCAN: The H is reflected, and keeps 22.01 eV (88.1% of its energy). Nothing else leaves within 95 fs. No bond is left broken or new.", "r²SCAN": 88.1}, {"member": "Ar", "note": "In r²SCAN: The Ar is reflected, and keeps 1.15 eV (4.6% of its energy). Nothing else leaves within 238 fs. Once relaxed, atoms of the slab that have moved by over 1 Å: 1 Al and 1 F (the deepest began level with the host's top). The furthest move is 2.64 Å. Bonds between its remaining atoms that are broken: 2 Al–F. New ones: 2 Al–F (1.70 to 1.79 Å).", "r²SCAN": 4.6}]}, {"quantity": "the projectile's greatest depth beneath the host's highest atom, in Å", "methods_and_checks": ["Each value is from one trajectory of a neutral atom into a slab at rest, by Born–Oppenheimer dynamics in VASP in the functional that is named. It hasn't been checked against measurements."], "members": [{"member": "H", "r²SCAN": -0.67}, {"member": "Ar", "r²SCAN": -1.19}]}, {"quantity": "the greatest kinetic energy of any of the slab's atoms, in eV", "methods_and_checks": ["Each value is from one trajectory of a neutral atom into a slab at rest, by Born–Oppenheimer dynamics in VASP in the functional that is named. It hasn't been checked against measurements."], "members": [{"member": "H", "r²SCAN": 2.54}, {"member": "Ar", "r²SCAN": 12.47}]}, {"quantity": "the potential energy at the step with the greatest force on the projectile, in eV", "methods_and_checks": ["Single points in VASP on structures from one r²SCAN trajectory for each member, counted from the slab at rest and the projectile far away. All the methods share those structures, and what an impact leaves is partly chance, so their agreement doesn't make a jump between members a trend. No such energy has been checked against a measurement."], "members": [{"member": "H", "r²SCAN": 21.27, "r²SCAN+rVV10": 21.25, "PBEsol": 21.0, "RPBE": 21.46}, {"member": "Ar", "r²SCAN": 6.68, "r²SCAN+rVV10": 6.59, "PBEsol": 6.3, "RPBE": 7.0}], "agreement": {"margin": 0.2, "all methods": {"on_each_member's_sign": {"agree": 2, "disagree": 0}, "on_each_pair's_order": {"agree": 1, "disagree": 0}}, "r²SCAN+rVV10 against r²SCAN": {"on_each_member's_sign": {"agree": 2, "disagree": 0}, "on_each_pair's_order": {"agree": 1, "disagree": 0}, "mean_difference": -0.055, "mean_absolute_difference_as_percent_of_the_mean_size": 0.4, "mean_absolute_difference_in_changes_between_members_as_percent_of_their_mean_size": 0.5}, "PBEsol against r²SCAN": {"on_each_member's_sign": {"agree": 2, "disagree": 0}, "on_each_pair's_order": {"agree": 1, "disagree": 0}, "mean_difference": -0.325, "mean_absolute_difference_as_percent_of_the_mean_size": 2.3, "mean_absolute_difference_in_changes_between_members_as_percent_of_their_mean_size": 0.8}, "RPBE against r²SCAN": {"on_each_member's_sign": {"agree": 2, "disagree": 0}, "on_each_pair's_order": {"agree": 1, "disagree": 0}, "mean_difference": 0.255, "mean_absolute_difference_as_percent_of_the_mean_size": 1.8, "mean_absolute_difference_in_changes_between_members_as_percent_of_their_mean_size": 0.9}}}]}